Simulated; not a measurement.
{"formula": "Pd4AuSe8", "space_group": "F-43m", "property": "electric field gradients and quadrupole couplings", "method": {"name": "r²SCAN", "program": "dft", "known_error": "In our tests on 74 crystals, 83 quadrupole couplings of various elements lay typically 10% from the measured ones, and within 25% four times in five, though small ones can be far off."}, "notes": ["The gradients are for atoms at rest. Vzz is the tensor's principal value of largest size. A site's number counts its element's sites in the structure's order.", "Spin–orbit coupling is left out, which can move the gradients at and beside Au. In our tests it moved some heavy elements' by next to nothing, and Bi's in Bi₂Se₃ by over half."], "caution": "Some of these results are doubtful; see the notes after them.", "structure": {"cell": {"a": 10.588}, "sites": [["Au", "4a", 0, 0, 0], ["Pd", "16e", 0.3779, 0.3779, 0.3779], ["Se", "16e", 0.1387, 0.1387, 0.1387], ["Se", "16e", 0.6145, 0.6145, 0.6145]], "relaxed_in": "r²SCAN", "starting_structure": "a guess, made by putting other elements into a known structure and scaling its cell"}, "values": {"sites": {"Au": {"Vzz_1e21_V_per_m2": 0.0}, "Pd": {"Vzz_1e21_V_per_m2": null}, "Se1": {"Vzz_1e21_V_per_m2": 3.43, "asymmetry": 0.0, "Vzz_axis": "along ⟨111⟩ (towards a neighbouring Au)"}, "Se2": {"Vzz_1e21_V_per_m2": -1.78, "asymmetry": 0.0, "Vzz_axis": "along ⟨111⟩"}}}, "ground_state": {"method": "r²SCAN", "program": "dft", "energy_above_hull_meV_per_atom": 49, "magnetic_order": "none"}, "notes_on_the_results": {"notes": ["In 10²¹ V/m², Vzz comes out as −2.37 (asymmetry 0.00) at Pd. That isn't given as a value, since it's what is left of large parts that cancel, on which our codes have disagreed.", "At Se2, a coarser mesh of k-points changes the gradient by 6%.", "By Löwdin's projections, Se1's p orbital along the axis of Vzz holds 1.47 electrons, and the two across it 1.46 each on average; Se2's p orbital along the axis of Vzz holds 1.46 electrons, and the two across it 1.43 each on average. These counts move charge from anions to cations, so they compare only between sites with like neighbours, and to about 0.03 electron. In our tests an imbalance of under 0.2 electron followed the gradient poorly."]}, "run_times": {"this_property": ["r²SCAN single point with electric field gradients, 2 runs (13 atoms): 27 s (7×7×7 k-mesh) and 41 s (9×9×9 k-mesh) on 4 vCPUs (Intel Xeon).", "r²SCAN single point (13 atoms, 7×7×7 k-mesh): 22 s on 4 vCPUs (AMD EPYC).", "Together these used 6.0 vCPU-minutes."]}}